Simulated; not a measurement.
{"property": "nucleation of a metal on a surface: a small cluster, flat against heaped", "metal": "Mg", "atoms": 6, "substrate": "hydroxylated α-Al₂O₃(0001), with 15.3 bridging OH per nm²", "series": ["Mg clusters on hydroxylated α-Al₂O₃(0001), with 15.3 bridging OH per nm², by the number of atoms", "Clusters of 6 atoms on hydroxylated α-Al₂O₃(0001), with 15.3 bridging OH per nm², by the metal", "Clusters of 6 Mg atoms, by the substrate"], "slab": "The slab was cut from the bulk crystal, with 4 Al–O₃–Al layers, of which the lowest is held. Each outer Al was replaced by three H. Its back is bare and relaxed. Its cell has 154 atoms.", "method": "Plane-wave PAW DFT, with a dipole correction, a 2×2 k-mesh and 0.03 eV of Gaussian smearing, from which the energies are extrapolated to none. r²SCAN+rVV10 (cutoff 570 eV) chose the structures. PBEsol (510 eV) and rev-vdW-DF2 (510 eV) relaxed those again wherever they give a value, with no wider search. All are on r²SCAN+rVV10's lattice. HSE06+D3(BJ) (510 eV) gives single points on r²SCAN+rVV10's structures. In the DFT code each final energy had a search for lower electronic states with collinear spins, which doesn't try every magnetic order. There is no spin–orbit, zero-point or thermal term, and no vibrations were calculated. The free atom is in each method's lowest state, which needn't be the real atom's.", "search": "The learned potentials PET-MAD-S v1.6.0 and PET-OMat-S v1.0.0 (with D3) and a third one relaxed 582 random, grown and altered starts, and any that split or came within 4.3 Å of its periodic image was dropped. r²SCAN+rVV10 at 450 eV on a 1×1 k-mesh shifted off Γ began to relax 17 of their low structures, and went on with 4, of which 2 had the full settings. A potential also chose some of the relaxations' steps, but every structure here ends on DFT's own forces (at most 0.06 eV/Å, or 0.08 in the other relaxed methods).", "definitions": "A cluster is heaped if an atom sits on top of others, or stands over 1.2 Å above one and clearly further from the slab, so an upright one counts. Any other is called flat, and can be tilted, puckered or even three-dimensional. Either may be a saddle. One under which a bond of the slab has parted counts apart, as reacted. Reactions, alloying and defects weren't searched for. But for their difference, the energies are of the lower of flat and heaped, and a positive binding is a gain.", "known_errors": "This method missed our own marks against measurements. In r²SCAN+rVV10, dimers' binding on metals had a median error of 47% (0.09 eV; always guessing the measured median gives 34%), too strong in 6 of 14, with the right sign in 10 of 11 changes over 0.1 eV. Lone atoms' binding, nearly all on metals, had a median error of 26% (0.53 eV; always guessing the measured median gives 15%), too strong in 21 of 26, with the right sign in 48 of 62 changes over 0.1 eV. Whether the flat cluster of six is the lower gave the observed wetting in 50 of 59 pairs, and wrongly said 'wets' in 9 and 'does not wet' in 0, while guessing that metals alone are wetted gets 50. No nitride, silica or passivated face was among these. A search of twice the effort from another seed, on 25 random pairs of this sort, ended over 0.1 eV lower for 8 of 129 structures and as much higher for 1 (by at most 1.2 eV, or 11% of that one's binding against free atoms). It found 6 forms that the first hadn't, and missed 3. With a denser mesh (and a metal one layer thicker) or a wider sheet, the binding per atom of 12 clusters of four against free atoms moved by at most 0.09 eV (2%). Heaped less flat moved by at most 0.11 eV (10% of its mean size), but for one case whose new search missed the lowest heap, by 2.0 eV.", "doubts": ["Some of these results are doubtful; see the notes after them."], "energies_eV": {"binding per atom, against lone adatoms": {"r²SCAN+rVV10": 0.35, "PBEsol": 0.38, "rev-vdW-DF2": 0.2, "HSE06+D3(BJ)": 0.25}, "binding of the last atom, against a lone adatom": {"r²SCAN+rVV10": 0.02, "PBEsol": 0.1, "rev-vdW-DF2": -0.13}, "energy per atom over the bulk metal": {"r²SCAN+rVV10": 0.95, "PBEsol": 0.92, "rev-vdW-DF2": 0.76}, "binding per atom, against free atoms": {"r²SCAN+rVV10": 0.87, "PBEsol": 0.8, "rev-vdW-DF2": 0.61, "HSE06+D3(BJ)": 0.84}, "binding against two clusters, of 4 and 2 atoms": {"r²SCAN+rVV10": 0.57, "PBEsol": 0.52, "rev-vdW-DF2": 0.32, "HSE06+D3(BJ)": 0.32}, "binding against two clusters, of 3 and 3 atoms": {"r²SCAN+rVV10": 0.45, "PBEsol": 0.41, "rev-vdW-DF2": 0.18}}, "agreement_on_the_sign": {"binding per atom, against lone adatoms": "all 4 methods agree"}, "forms_not_found": {"flat": "Of the flat structures that r²SCAN+rVV10 followed, 1 became heaped and 1 came too near its periodic image."}, "structures_in_r²SCAN+rVV10": {"surface_cell_ang": [[12.58, 0.0], [-6.29, 10.89]], "heaped": {"shape": "three-dimensional", "raised_atoms": 4, "distances_between_neighbours_ang": [2.97, 3.02, 3.02, 3.03, 3.03, 3.04, 3.06, 3.08, 3.11, 3.2, 3.32, 3.51], "each_atom's_nearest_in_the_slab_ang": ["O 2.19, H 2.51", "H 3.57", "H 3.30", "H 3.48", "O 2.07, O 2.08, H 2.38", "H 3.22"], "heights_over_the_clean_slab's_highest_atom_but_H_ang": [2.22, 4.23, 3.74, 4.25, 1.63, 3.57], "largest_move_of_a_slab_atom_but_H_ang": 0.12, "bader_charge_e": 0.53, "atoms'_Hirshfeld_moments_muB": [-0.1, 0.0, 0.2, -0.1, 0.0, 0.1], "moment_of_the_cell_muB": 0.0, "highest_filled_and_lowest_empty_level_on_the_mesh_from_the_vacuum_eV": [-3.8, -3.01], "binding_within_the_cluster_lifted_off_and_frozen_eV": 2.68, "binding_of_that_frozen_cluster_to_the_slab_eV": 2.55, "distance_to_its_periodic_image_ang": 7.5, "atoms_from_its_middle_ang": ["Mg -0.13 2.82 -1.05", "Mg 0.87 0.71 0.96", "Mg 2.07 -2.03 0.46", "Mg -0.85 -1.82 0.98", "Mg 0.12 -0.63 -1.64", "Mg -2.08 0.95 0.29"], "nearest_slab_atoms_ang": ["O 0.74 -1.69 -3.31", "O -0.83 0.29 -3.25", "O -0.14 2.92 -3.24", "H 1.59 -1.21 -3.42", "H -1.77 -2.09 -2.37", "H 0.58 3.58 -3.34", "H 1.95 1.15 -2.41", "H -1.65 0.78 -3.12", "O 1.76 0.92 -3.33", "H -1.70 4.76 -2.38", "H -2.66 2.67 -2.36", "O -1.84 -2.13 -3.33", "Al -0.70 -1.22 -4.56", "Al 0.27 1.40 -4.22", "H 2.76 -3.53 -2.40", "H 3.66 -1.47 -2.40", "H 2.90 3.16 -2.42"]}}, "states_in_HSE06+D3(BJ)": {"heaped": {"moment_of_the_cell_muB": 0.0, "highest_filled_and_lowest_empty_level_on_the_mesh_from_the_vacuum_eV": [-3.81, -2.89]}, "clean slab": {"band_edges_from_the_vacuum_on_a_3x3_mesh_through_Gamma_eV": [-6.32, -0.63]}}, "lone_adatom": {"binding_against_the_free_atom_eV": {"r²SCAN+rVV10": 0.52, "PBEsol": 0.42, "rev-vdW-DF2": 0.41, "HSE06+D3(BJ)": 0.58}, "in_r²SCAN+rVV10": {"each_atom's_nearest_in_the_slab_ang": ["O 2.13"], "heights_over_the_clean_slab's_highest_atom_but_H_ang": [2.14], "largest_move_of_a_slab_atom_but_H_ang": 0.06, "bader_charge_e": 0.2, "atoms'_Hirshfeld_moments_muB": [0.0], "moment_of_the_cell_muB": 0.0, "highest_filled_and_lowest_empty_level_on_the_mesh_from_the_vacuum_eV": [-3.97, -1.78]}}, "free_atom's_unpaired_electrons": {"r²SCAN+rVV10": 0.0, "PBEsol": 0.0, "rev-vdW-DF2": 0.0, "HSE06+D3(BJ)": 0.0}, "bulk_metal_cohesive_energy_eV": {"r²SCAN+rVV10": 1.82, "PBEsol": 1.72, "rev-vdW-DF2": 1.37}, "clean_slab_in_r²SCAN+rVV10": {"band_edges_from_the_vacuum_on_a_3x3_mesh_through_Gamma_eV": [-5.57, -0.57]}, "other_runs": "Those of the lone adatom, the clean slab and the other references are in this pair's record of two atoms, and each smaller cluster's in its own.", "notes_on_the_results": {"doubts": ["The program questioned the state or energy of the lone adatom in HSE06+D3(BJ) (dispersion_reference_change)."]}, "run_times": ["relaxations with a learned potential, and not DFT, 4 runs (160 atoms): 2 to 52 s each on one shared H100.", "search for a cluster's structures on the learned potential PET-MAD-S v1.6.0 (160 atoms): 1,260 s on 8 vCPUs (AMD EPYC).", "search for a cluster's structures on the learned potential PET-OMat-S v1.0.0 (160 atoms): 1,942 s on 8 vCPUs (AMD EPYC).", "r²SCAN+rVV10 points of a first look at a cluster (first steps chosen on PET-MAD-S v1.6.0, corrected to them), in the DFT code, 5 runs (160 atoms): 24 to 33 s each on one H100.", "r²SCAN+rVV10 points of a first look at a cluster (first steps chosen on PET-OMat-S v1.0.0, corrected to them), in the DFT code, 6 runs (160 atoms): 20 to 23 s each on one H100.", "r²SCAN+rVV10 points of a first look at a cluster, in the DFT code, 6 runs (160 atoms): 13 to 19 s each on one H100.", "r²SCAN+rVV10 points that relax a cluster, in the DFT code, 4 runs (160 atoms): 13 to 16 s each on one H100.", "r²SCAN+rVV10 points that relax a cluster, with the search for lower states, in the DFT code, 2 runs (160 atoms): 53 to 69 s each on one H100.", "PBEsol points that relax a cluster, with the search for lower states, in the DFT code (160 atoms): 28 s on one H100.", "rev-vdW-DF2 points that relax a cluster, with the search for lower states, in the DFT code (160 atoms): 41 s on one H100.", "HSE06+D3(BJ) single point of a cluster on its slab, with the search for lower states, in the DFT code (160 atoms): 80 s on one H100.", "r²SCAN+rVV10 single points of a cluster lifted off its slab, with the search for lower states, in the DFT code (6 atoms): 17 s on one H100."]}